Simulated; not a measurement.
{"formula": "KBa3NbO6", "space_group": "R-3c", "property": "band gap", "method": {"name": "HSE06, without phonons or spin–orbit coupling, but for the values that name the coupling", "program": "dft"}, "notes": ["Coordinates of k are in the reciprocal axes of the conventional cell."], "structure": {"cell": {"a": 10.199, "c": 12.734}, "sites": [["K", "6a", 0, 0, 0.25], ["Ba", "18e", 0.3547, 0, 0.25], ["Nb", "6b", 0, 0, 0], ["O", "36f", 0.0211, 0.1726, 0.4096]], "relaxed_in": "r²SCAN", "starting_structure": "a guess, made by putting other elements into another crystal's structure, and relaxing or resizing it with learned potentials"}, "values": {"band_gap_eV": 4.76, "gap_type": "direct", "valence_top_at": "zone-boundary point k = (0, 0.5, 1)", "conduction_bottom_at": "zone-boundary point k = (0, 0.5, 1)", "least_direct_gap_eV": 4.76, "band_gap_with_spin_orbit_eV": 4.75}, "ground_state": {"method": "r²SCAN", "program": "dft", "energy_above_hull_meV_per_atom": 0, "band_gap_eV": 3.73, "magnetic_order": "none"}, "notes_on_the_results": {"notes": ["The valence bands are as high at a point near k = (0.33, 0.33, 0), to within 0.01 eV.", "The gap with spin–orbit coupling is HSE06's, less the 0.01 eV that the coupling takes from the gap in r²SCAN on this structure."], "on_the_method": {"known_error": "In our tests on 35 oxides of early transition metals to which it gave over 4 eV, HSE06's gap was always wider than the measured one, mostly an edge of absorption, by 1.0 eV on average."}}, "run_times": {"this_property": ["HSE06 single point with band energies (22 atoms, 3×3×3 k-mesh, bands at 4 k-points): 26 s on 16 vCPUs (AMD EPYC).", "r²SCAN+SOC single point with band energies (22 atoms, 32 k-points, with a search for the band edges over many further k-points): 13 s on 16 vCPUs (AMD EPYC).", "Together these used 10 vCPU-minutes.", "Of these, the runs added for a study of the band edges with spin–orbit coupling (methods run: r²SCAN+SOC) used 3.5 vCPU-minutes.", "A calculation may also rest on runs that weren't added for it."]}}